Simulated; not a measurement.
{"material": "Im-3m Nb(111) on R-3c Al₂O₃(0001)", "family": "metals on semiconductors and insulators", "design": {"substrate": "Al2O3", "film": "Nb", "fit": 1}, "method": "One abrupt interface between two stoichiometric slabs in vacuum, at 0 K, with the film strained to the substrate. Indices are on the axes of each space group's standard setting. Each crystal was relaxed beforehand in r²SCAN+rVV10 in VASP. The learned potential PET-MAD ranked its faces and endings, and with D3 chose the arrangement, and but for magnetic metals and some other magnets set the film's thinning and inner displacements and each slab's far face, which DFT holds as they are. r²SCAN+rVV10 in our DFT code (PAW, 480 eV, dipole correction) relaxed up to 6 Å on each side of the interface, and the same atoms of each slab alone, for up to three pairs of endings. The values are those of the pair with the highest work of separation less the cost of its two cuts, which is the potential's less what the bare slabs gain in DFT. Band edges are those of the unstrained bulk crystals in HSE06, plus any spin–orbit shift from r²SCAN in VASP, lined up by the atoms' potentials in each slab's middle, and followed to the interface along any field there.", "check_against_measurements": {"summary": "The barriers were compared with published measurements on 249 pairs, whatever face was measured and with a pair's two barriers related by its measured gap, and were 0.45 eV off for electrons and 0.53 for holes (root mean square), with the largest misses on wide gaps. Their differences between two substrates under one metal beat predicting none, though for electrons only narrowly without the gaps of over 5 eV, but those between two metals on one substrate didn't: they were 0.44 eV off against 0.38, though 70% of those measured at 0.2 eV or more had the right sign. The works were compared with those of 62 pairs, mostly from liquid drops on ceramics or glass and then raised by 28% (the median by which the solid metals' calculated surface energies exceed their liquids' measured surface tensions), and were 0.76 J/m² too high on average, most of all on nitrides, SiC and diamond, and their differences were worse than predicting none (1.04 against 0.54 J/m²). The dipole is unchecked. Where two metals' barriers were calculated to differ by 0.65 eV or more, the measured difference was typically a third of that, so a ranking of metals is the calculation's, and may not hold in real contacts. The 25 electron barriers that were calculated at 0.6 eV or less, with 1.5 eV or more for holes, were 0.5 eV too low on average. About a fifth of the library was added after this comparison: most of its magnets, ordered alloys and semimetals, every crystal of over 24 atoms, and those with Pr, Nd or a noble gas. Eleven electron barriers with those metals, seven of them Cr's, were then 0.77 eV off, or 0.43 without Cr on BN, which was 2.2 eV too low. Three more were stopped unfinished.", "properties": {"electron barrier": {"bar": "missed, with an error in a change of substrate of 0.63 eV, against a bar of 0.40 and 1.31 for predicting no change", "least_change_taken_as_resolved": "0.65 eV"}, "hole barrier": {"bar": "missed, with an error in a change of substrate of 0.80 eV, against a bar of 0.40 and 1.71 for predicting no change", "least_change_taken_as_resolved": "0.8 eV"}}, "failed": {"a barrier's change between two metals on one substrate": "an error of 0.44 eV, against a bar of 0.40 and 0.38 for predicting no change", "work of separation": "an error in a change of 1.04 J/m², against a bar of 0.45 and 0.54 for predicting no change"}}, "known_limit": "Against measurements of liquid metals on crystals with a gap, this method's works of separation did worse than predicting no change. They are those of ideal, clean faces, and can be many times the measured ones, above all on diamond, SiC and nitrides. Our DFT code often warns that a k-mesh, which is shifted off Γ, lacks the crystal's symmetry. For 107 bulk crystals with that warning, the HSE06 gaps were within 0.1 eV of VASP's. Its effect on the slabs is untested.", "warnings": ["Nothing tests how far the two crystals would react in time, or whether this interface could be grown. Other faces, endings or oxygen contents can give very different values."], "substrate": {"formula": "Al2O3", "space_group": "R-3c", "lattice_lengths_A": [4.749, 4.749, 12.952], "face": "(0001)", "cells_in_the_ending": 1, "outer_planes_before_relaxing": "Al, O₃ at 0.8 Å, Al at 1.7 Å, Al at 2.2 Å", "on_the_relaxed_bare_face": "each element's outermost atom lies at a depth of 0.0 Å for Al and 0.2 Å for O", "hse06_gap_eV": 8.2, "r2scan_rvv10_gap_without_spin_orbit_coupling_eV": 7.18, "spin_orbit_coupling_included": false, "bare_ionisation_energy_eV": 7.6, "bare_electron_affinity_eV": -0.6}, "film": {"formula": "Nb", "space_group": "Im-3m", "lattice_lengths_A": [3.294, 3.294, 3.294], "face": "(111)", "cells_in_the_ending": 1, "outer_planes_before_relaxing": "Nb, Nb at 1.0 Å, Nb at 1.9 Å, Nb at 2.9 Å", "note": "The lattice lengths are the unstrained crystal's, and the bare levels the strained film's.", "bare_work_function_eV": 3.88}, "fit": "1 cell of Nb(111) on 1 of Al₂O₃(0001), with [1-10] along [1-210], in 19.5 Å² and 53 atoms; the film is strained by +1.9% and +1.9% in the plane and −2.8% along its normal", "values": {"electron_barrier_eV": 3.77, "hole_barrier_eV": 4.43, "work_of_separation_J_per_m2": 3.25, "shortest_distance_across_A": 2.31, "interface_dipole_eV": 0.71}, "standard_errors": {}, "definitions": {"electron_barrier_eV": "The substrate's conduction edge less the Fermi level.", "hole_barrier_eV": "The Fermi level less the substrate's valence edge.", "work_of_separation_J_per_m2": "The energy to part the interface into two relaxed slabs, with the film still strained.", "shortest_distance_across_A": "The shortest distance between an atom of the substrate and one of the film.", "interface_dipole_eV": "How far joining raises the film's levels against the substrate's, from where a common vacuum level puts them."}, "search": ["the learned potential PET-MAD, with D3's dispersion, relaxed 32 placings, and has a work of separation of 3.27 J/m² for this one", "Al₂O₃ ends, before relaxing and in one cell of its face, in Al, O₃ at 0.8 Å, Al at 1.7 Å, Al at 2.2 Å"], "other_endings": [], "bonding": "shortest distance across 2.31 Å (Nb–O, the film's atom first); contacts within 1.17 times their covalent radii and 0.7 Å of both atoms' shortest: Nb–O 15.4 per nm² at 2.31–2.32 Å, Nb–Al 30.7 per nm² at 2.74–3.32 Å", "structure": {"cell_A": [[4.749, 0.0, 0.0], [-2.375, 4.113, 0.0], [0.0, 0.0, 40.96]], "symbols": "Al O O O Al Al O O O Al Al O O O Al Al O O O Al Al O O O Al Al O O O Al Al O O O Al Al O O O Al Nb Nb Nb Nb Nb Nb Nb Nb Nb Nb Nb Nb Nb", "substrate_atoms": 40, "positions_from_the_learned_potential_A": [[0.0, 2.74, 6.58], [0.8, 1.27, 6.78], [3.25, 0.06, 6.78], [3.07, 2.78, 6.78], [2.37, 1.37, 7.66], [2.37, 4.11, 7.92], [1.64, 0.09, 8.92], [3.85, 1.37, 8.92], [1.63, 2.65, 8.92], [0.0, 2.74, 9.8], [2.37, 1.37, 10.26], [0.73, 4.0, 11.1], [-1.45, 2.74, 11.1], [0.73, 1.48, 11.1], [2.37, 4.11, 11.94], [0.0, 2.74, 12.42], [1.65, 2.85, 13.26], [-0.92, 4.11, 13.26], [4.02, 1.26, 13.26], [2.37, 1.37, 14.1], [0.0, 0.0, 14.58], [3.1, 2.63, 15.42], [0.92, 1.37, 15.42], [3.1, 0.11, 15.42], [-0.0, 2.74, 16.26], [2.37, 1.37, 16.74], [-0.73, 1.48, 17.58], [1.45, 2.74, 17.58], [-0.73, 4.0, 17.58], [4.75, 0.0, 18.39], [-0.0, 2.74, 18.9], [0.74, 1.26, 19.74], [3.29, 0.01, 19.74], [3.1, 2.84, 19.74], [2.38, 1.37, 20.64], [-0.0, 0.0, 21.0], [1.6, 0.1, 21.9], [3.87, 1.34, 21.9], [1.66, 2.68, 21.9], [-0.0, 2.74, 22.67], [2.38, 1.37, 34.38], [0.01, 2.74, 33.7], [-2.36, 4.11, 32.92], [2.38, 1.37, 31.88], [0.0, 2.74, 30.99], [-2.37, 4.11, 30.06], [2.38, 1.37, 29.13], [0.0, 2.74, 28.23], [-2.37, 4.11, 27.24], [2.38, 1.37, 26.36], [0.01, 2.74, 25.41], [-2.37, 4.11, 24.46], [2.38, 1.37, 23.68]], "relaxed_positions_A": [[0.0, 2.74, 6.58], [0.8, 1.27, 6.78], [3.25, 0.06, 6.78], [3.07, 2.78, 6.78], [2.37, 1.37, 7.66], [2.37, 4.11, 7.92], [1.64, 0.09, 8.92], [3.85, 1.37, 8.92], [1.63, 2.65, 8.92], [0.0, 2.74, 9.8], [2.37, 1.37, 10.26], [0.73, 4.0, 11.1], [-1.45, 2.74, 11.1], [0.73, 1.48, 11.1], [2.37, 4.11, 11.94], [0.0, 2.74, 12.42], [1.65, 2.85, 13.26], [-0.92, 4.11, 13.26], [4.02, 1.26, 13.26], [2.37, 1.37, 14.1], [0.0, 0.0, 14.58], [3.1, 2.63, 15.42], [0.92, 1.37, 15.42], [3.1, 0.11, 15.42], [0.0, 2.74, 16.26], [2.37, 1.37, 16.74], [-0.73, 1.48, 17.58], [1.45, 2.74, 17.58], [-0.73, 4.0, 17.58], [4.75, 0.0, 18.41], [-0.0, 2.74, 18.91], [0.74, 1.26, 19.74], [3.29, 0.01, 19.74], [3.1, 2.85, 19.74], [2.37, 1.37, 20.65], [-0.0, 0.0, 21.02], [1.61, 0.1, 21.9], [3.86, 1.35, 21.9], [1.65, 2.67, 21.9], [-0.0, 2.74, 22.68], [2.42, 1.32, 34.37], [0.05, 2.7, 33.7], [-2.32, 4.07, 32.92], [2.42, 1.32, 31.88], [0.04, 2.69, 30.99], [-2.33, 4.07, 30.06], [2.42, 1.32, 29.13], [0.02, 2.7, 28.26], [-2.37, 4.08, 27.29], [2.38, 1.35, 26.4], [-0.02, 2.73, 25.43], [-2.38, 4.1, 24.57], [2.38, 1.38, 23.68]], "largest_force_eV_per_A": 0.075}, "run_times": ["structure search with the learned potential PET-MAD and D3 (53 atoms): 148 s on 16 vCPUs (AMD EPYC).", "r²SCAN+rVV10 potentials and edges of a bulk crystal in our DFT code (10 atoms): 8 s on 16 vCPUs (AMD EPYC).", "HSE06 band edges of a bulk crystal in our DFT code (10 atoms): 20 s on 16 vCPUs (Intel Xeon).", "r²SCAN+rVV10 relaxation of a slab in our DFT code, 3 runs (13 to 53 atoms): 20 to 70 s each on 16 vCPUs (AMD EPYC, Intel Xeon).", "r²SCAN+rVV10 single point of a slab in our DFT code, 3 runs (13 to 53 atoms): 16 to 78 s each on 16 vCPUs (AMD EPYC, Intel Xeon)."]}